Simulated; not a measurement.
{"formula": "Ba2B12H12", "space_group": "Fm-3", "property": "plasma frequency and Fermi velocity", "method": {"name": "r²SCAN", "program": "The DFT code and BoltzTraP2 26.3.1", "known_error": "In our tests on 28 metals, its plasma frequencies missed the measured ones by 13% in the median and were mostly too high, most of all in the magnets Fe and FeSn, at 1.7 and 2.6 times the measured."}, "notes": ["BoltzTraP2 interpolated the bands from 741 irreducible k-points. The sums over the Fermi surface are at 300 K, without spin–orbit coupling. The plasma frequency is Drude's, unscreened. All electrons are taken to have one mean free path λ, which isn't calculated. Correlations that make electrons heavier are left out.", "These are the figures of the magnetic order that is given, and can change much with that order."], "caution": "The crystal's structure or ground state is in some doubt; see the notes after the results.", "values": {"plasma_frequency_eV": 1.36, "rms_fermi_velocity_1e5_m_per_s": 1.39, "resistivity_times_mean_free_path_1e-16_ohm_m2": 41.8, "spin_polarisation_of_current_percent": 53}, "structure": {"cell": {"a": 10.458}, "sites": [["Ba", "8c", 0.25, 0.25, 0.25], ["B", "48h", 0, 0.0851, 0.1377], ["H", "48h", 0, 0.1398, 0.2393]], "relaxed_in": "r²SCAN", "starting_structure": "a guess, made by putting other elements into another crystal's structure, and relaxing or resizing it with learned potentials"}, "ground_state": {"method": "r²SCAN", "program": "dft", "energy_above_hull_meV_per_atom": 120, "magnetic_order": "ferromagnetic"}, "notes_on_the_results": {"notes": ["The mean plasma frequency is 1.19 eV for the majority spin and 0.66 eV for the minority spin, which add in squares. In these sums the two spins have 0.35 and 0.05 states per eV and atom, with root-mean-square velocities of 1.30 and 1.94 × 10⁵ m/s. With one relaxation time, the current's spin polarisation is 53%, in favour of the majority spin.", "The remaining notes are on the crystal's structure and ground state.", "DFT often gives a metal weak moments that the real one lacks, so this one's may not be real.", "The ground state's Fermi level lies about 0.8 eV above a gap of about 5.4 eV, with 2 electrons between them for every 26 atoms."]}, "run_times": {"this_property": ["r²SCAN single point with band energies, 9 runs (26 atoms, 7×7×7 k-mesh, spin-polarised): from 11 s (bands at 24 k-points) to 61 s (bands at 320 k-points) on 16 vCPUs, summing to 5.1 min.", "BoltzTraP2, band interpolation and Boltzmann transport, 5 runs (26 atoms, 9 bands): from 4 s (113 irreducible k-points) to 9 s (741 irreducible k-points) on 4 vCPUs (AMD EPYC), summing to 29 s.", "Together these used 84 vCPU-minutes."]}}